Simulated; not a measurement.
{"property": "nucleation of a metal on a surface: a small cluster, flat against heaped", "metal": "Mg", "atoms": 3, "substrate": "bare tetragonal W₂N(001), of the β-Mo₂N type", "series": ["Mg clusters on bare tetragonal W₂N(001), of the β-Mo₂N type, by the number of atoms", "Clusters of 3 atoms on bare tetragonal W₂N(001), of the β-Mo₂N type, by the metal", "Clusters of 3 Mg atoms, by the substrate"], "slab": "The slab was cut from the bulk crystal, with 4 atomic layers. The lowest 2 are held at the bulk's places. Its cell has 96 atoms. This ordered crystal is a model of the cubic phase, whose N atoms are disordered. So a structure in which the slab's atoms have moved far can count some of that gain as binding.", "method": "Plane-wave PAW DFT, with a dipole correction, a 3×3 k-mesh and 0.15 eV of Gaussian smearing, from which the energies are extrapolated to none. PBEsol (cutoff 510 eV) chose the structures. r²SCAN+rVV10 (510 eV) and RPBE (510 eV) relaxed those again wherever they give a value, with no wider search. All are on r²SCAN+rVV10's lattice. In the DFT code each final energy had a search for lower electronic states with collinear spins, which doesn't try every magnetic order. There is no spin–orbit, zero-point or thermal term, and no vibrations were calculated. The free atom is in each method's lowest state, which needn't be the real atom's.", "search": "The learned potentials PET-MAD-S v1.6.0 and PET-OMat-S v1.0.0 (with D3) and a third one relaxed 370 random, grown and altered starts, and any that split or came within 4.3 Å of its periodic image was dropped. PBEsol at 450 eV on a 2×2 k-mesh shifted off Γ began to relax 13 of their low structures, and went on with 7, of which 2 had the full settings. A potential also chose some of the relaxations' steps, but every structure here ends on DFT's own forces (at most 0.06 eV/Å, or 0.08 in the other relaxed methods).", "definitions": "A cluster is heaped if an atom sits on top of others, or stands over 1.2 Å above one and clearly further from the slab, so an upright one counts. Any other is called flat, and can be tilted, puckered or even three-dimensional. Either may be a saddle. One under which a bond of the slab has parted counts apart, as reacted. Reactions, alloying and defects weren't searched for. But for their difference, the energies are of the lower of flat and heaped, and a positive binding is a gain.", "known_errors": "This method missed our own marks against measurements. In r²SCAN+rVV10, dimers' binding on metals had a median error of 47% (0.09 eV; always guessing the measured median gives 34%), too strong in 6 of 14, with the right sign in 10 of 11 changes over 0.1 eV. Lone atoms' binding, nearly all on metals, had a median error of 26% (0.53 eV; always guessing the measured median gives 15%), too strong in 21 of 26, with the right sign in 48 of 62 changes over 0.1 eV. Whether the flat cluster of six is the lower gave the observed wetting in 50 of 59 pairs, and wrongly said 'wets' in 9 and 'does not wet' in 0, while guessing that metals alone are wetted gets 50. No nitride, silica or passivated face was among these. A search of twice the effort from another seed, on 25 random pairs of this sort, ended over 0.1 eV lower for 8 of 129 structures and as much higher for 1 (by at most 1.2 eV, or 11% of that one's binding against free atoms). It found 6 forms that the first hadn't, and missed 3. With a denser mesh (and a metal one layer thicker) or a wider sheet, the binding per atom of 12 clusters of four against free atoms moved by at most 0.09 eV (2%). Heaped less flat moved by at most 0.11 eV (10% of its mean size), but for one case whose new search missed the lowest heap, by 2.0 eV.", "doubts": ["Some of these results are doubtful; see the notes after them."], "energies_eV": {"binding per atom, against lone adatoms": {"PBEsol": 0.19, "r²SCAN+rVV10": 0.21, "RPBE": 0.22}, "binding of the last atom, against a lone adatom": {"PBEsol": 0.38, "r²SCAN+rVV10": 0.38, "RPBE": 0.4}, "energy per atom over the bulk metal": {"PBEsol": -0.56, "r²SCAN+rVV10": -0.6, "RPBE": -0.31}, "binding per atom, against free atoms": {"PBEsol": 2.28, "r²SCAN+rVV10": 2.42, "RPBE": 1.65}}, "agreement_on_the_sign": {"binding per atom, against lone adatoms": "all 3 methods agree"}, "forms_not_found": {"heaped": "Of the heaped structures that PBEsol followed, 3 became flat and 1 fell apart."}, "structures_in_PBEsol": {"surface_cell_ang": [[12.1, 0.0], [0.0, 12.1]], "flat": {"shape": "planar", "raised_atoms": 0, "distances_between_neighbours_ang": [3.11, 3.11], "each_atom's_nearest_in_the_slab_ang": ["N 2.13", "W 2.87, W 2.88, W 2.89, W 2.96", "W 2.87, W 2.88, W 2.89, W 2.96"], "heights_over_the_clean_slab's_highest_atom_but_H_ang": [1.83, 1.69, 1.69], "largest_move_of_a_slab_atom_but_H_ang": 0.3, "bader_charge_e": 3.23, "atoms'_Hirshfeld_moments_muB": [0.0, 0.0, 0.0], "moment_of_the_cell_muB": 0.0, "work_function_eV": 3.67, "binding_within_the_cluster_lifted_off_and_frozen_eV": 0.51, "binding_of_that_frozen_cluster_to_the_slab_eV": 6.33, "distance_to_its_periodic_image_ang": 9.0, "atoms_from_its_middle_ang": ["Mg -1.10 1.09 0.09", "Mg 2.01 0.92 -0.05", "Mg -0.91 -2.01 -0.05"], "nearest_slab_atoms_ang": ["N -0.97 0.97 -2.03", "W 0.53 -3.58 -1.97", "W 3.58 -0.53 -1.97", "W -2.57 -0.61 -1.94", "W 0.61 2.57 -1.94", "W 0.56 -0.55 -2.06", "W -2.47 2.47 -2.09", "W 3.57 2.44 -2.04", "W -2.44 -3.57 -2.04"]}}, "lone_adatom": {"binding_against_the_free_atom_eV": {"PBEsol": 2.09, "r²SCAN+rVV10": 2.21, "RPBE": 1.43}, "in_PBEsol": {"each_atom's_nearest_in_the_slab_ang": ["W 2.88, W 2.88, W 2.92, W 2.92"], "heights_over_the_clean_slab's_highest_atom_but_H_ang": [1.69], "largest_move_of_a_slab_atom_but_H_ang": 0.07, "bader_charge_e": 1.01, "atoms'_Hirshfeld_moments_muB": [0.0], "moment_of_the_cell_muB": 0.0, "work_function_eV": 3.87}}, "free_atom's_unpaired_electrons": {"PBEsol": 0.0, "r²SCAN+rVV10": 0.0, "RPBE": 0.0}, "bulk_metal_cohesive_energy_eV": {"PBEsol": 1.72, "r²SCAN+rVV10": 1.82, "RPBE": 1.33}, "clean_slab_in_PBEsol": {"work_function_eV": 4.0}, "other_runs": "Those of the lone adatom, the clean slab and the other references are in this pair's record of two atoms, and each smaller cluster's in its own.", "notes_on_the_results": {"doubts": ["The program questioned the state or energy of the lone adatom in r²SCAN+rVV10 (unconfirmed_state) and the flat cluster in r²SCAN+rVV10 (unconfirmed_state).", "The clean slab is magnetic in r²SCAN+rVV10, which may be an artefact, and the energies there include whatever of that magnetism the metal quenches."]}, "run_times": ["relaxations with a learned potential, and not DFT, 3 runs (99 atoms): 1 to 12 s each on one shared H100.", "search for a cluster's structures on the learned potential PET-MAD-S v1.6.0 (99 atoms): 557 s on 8 vCPUs (AMD EPYC).", "search for a cluster's structures on the learned potential PET-OMat-S v1.0.0 (99 atoms): 443 s on 8 vCPUs (AMD EPYC).", "PBEsol points of a first look at a cluster, in the DFT code, 4 runs (99 atoms): 10 s each on one H100.", "PBEsol points of a first look at a cluster (first steps chosen on PET-OMat-S v1.0.0, corrected to them), in the DFT code, 7 runs (99 atoms): 16 to 28 s each on one H100.", "PBEsol points of a first look at a cluster (first steps chosen on PET-MAD-S v1.6.0, corrected to them), in the DFT code, 2 runs (99 atoms): 19 to 20 s each on one H100.", "PBEsol points that relax a cluster (first steps chosen on PET-OMat-S v1.0.0, corrected to them), in the DFT code, 6 runs (99 atoms): 14 to 51 s each on one H100.", "PBEsol points that relax a cluster, with the search for lower states (first steps chosen on PET-OMat-S v1.0.0, corrected to them), in the DFT code, 2 runs (99 atoms): 43 s each on one H100.", "r²SCAN+rVV10 points that relax a cluster, with the search for lower states (first steps chosen on PET-OMat-S v1.0.0, corrected to them), in the DFT code (99 atoms): 241 s on one H100.", "RPBE points that relax a cluster, with the search for lower states (first steps chosen on PET-OMat-S v1.0.0, corrected to them), in the DFT code (99 atoms): 43 s on one H100.", "PBEsol single points of a cluster lifted off its slab, with the search for lower states, in the DFT code (3 atoms): 8 s on one H100."]}